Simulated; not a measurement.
{"formula": "Na2Cm(CO3)(PO4)", "space_group": "P2_1/m", "property": "altermagnetism and spin splitting", "method": {"name": "r²SCAN", "program": "dft", "known_error": "Its classing of a given order agreed with a second analysis for all 137 antiferromagnets in our tests, so it is as sure as the calculated order and structure."}, "notes": ["These values belong to the calculated collinear order, which may well not be the real one, and another order would have others.", "The values leave out spin–orbit coupling.", "The remaining notes are on the crystal's structure and ground state.", "Nearly all the compounds of Cm from which the hull is built are copies of like elements' compounds, so a missing competing phase is likelier than usual.", "The gap in r²SCAN is typically 20 to 30% too narrow, by our tests.", "With spin–orbit coupling a gap in r²SCAN is usually too narrow, so it needn't be nearer the real one than the gap without.", "r²SCAN can choose the wrong magnetic order, or give one to a crystal that really has none."], "values": {"is_altermagnet": false, "largest_spin_moment_within_a_sphere_μB": 6.41}, "structure": {"cell": {"a": 5.113, "b": 7.017, "c": 9.412, "beta": 89.44}, "sites": [["Na", "4f", 0.2513, 0.0102, 0.2007], ["Cm", "2e", 0.2201, 0.25, 0.6053], ["C", "2e", 0.2404, 0.25, 0.9064], ["P", "2e", 0.7157, 0.25, 0.4044], ["O", "2e", 0.0165, 0.25, 0.8429], ["O", "2e", 0.2645, 0.25, 0.0385], ["O", "2e", 0.4239, 0.25, 0.3658], ["O", "2e", 0.4447, 0.25, 0.8204], ["O", "2e", 0.7233, 0.25, 0.5705], ["O", "4f", 0.1401, 0.5719, 0.6495]], "relaxed_in": "r²SCAN", "starting_structure": "a guess, made by putting other elements into another crystal's structure, with its cell estimated from like compounds, by learned potentials and a fit to DFT's volumes"}, "ground_state": {"method": "r²SCAN", "program": "dft", "energy_above_hull_meV_per_atom": 47, "magnetic_order": "antiferromagnetic"}, "notes_on_the_results": {"notes": ["In the calculated order, spins are opposed in all of the Cm–Cm pairs at 4.62 Å and in all at 4.93 Å. The real crystal's pattern can be another.", "It isn't an altermagnet, since an inversion takes one spin's atoms to the other's, which makes the two spins' bands the same at every k-point. None of the orders that were searched is one."]}}